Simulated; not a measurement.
{"series": "Diffusion of La along the Σ3 (111)[1-10] symmetric tilt boundary of metals", "what_changes": "the host", "about": "These values are gathered from the members' own records, and the series may have further members that aren't given here. A pair of members is compared in the methods that have both. The methods disagree on it if two put it in opposite orders, each by more than any stated margin, and it's otherwise too close to tell if one is within that margin. Signs are counted likewise. A percentage is null where the mean size is within the margin. Agreement between methods doesn't show that they're right.", "quantities": [{"quantity": "activation energy in the easiest direction, in eV", "methods_and_checks": ["r²SCAN forms and saddles in the DFT code, from a learned potential's search, with the other methods as single points on those structures, scaled to their own lattices. They're at 0 K, with one defect in a small periodic cell. Each activation energy counts from the lowest state in its own cell, so a boundary that binds the mover can have a higher one than the crystal and still carry more. H, B, C, N and O were made to travel only as interstitials. This sort missed its lab check, of activation energies in metals. Differences between guests in one metal were off by 0.41 eV, or 148% of their measured size. Differences between metals' self-diffusion were off by 0.50 eV, or 54% of their measured size. Most guests' measurements are of the triple product, which includes segregation, and were compared with the route's top over the guest in the perfect crystal. The median of three of our higher-energy boundaries stood for a polycrystal. Each was taken in its easiest direction, though a real polycrystal needs the harder ones too."], "members": [{"member": "Cu (fcc)", "note": "For La in place of Cu, with one Cu vacancy, at the boundary: in this narrow cell it can travel through its periodic image, by a closed row of displaced atoms or by leaving a part of itself behind, which is no lone defect's route. Such forms, and the hops whose proposed paths do so, were set aside. ", "r²SCAN": 1.4, "PBEsol": 1.35, "RPBE": 1.17}, {"member": "Mo (bcc)", "r²SCAN": 2.98, "PBEsol": 3.04, "RPBE": 2.87}], "agreement": {"margin": 0.05, "all methods": {"on_each_member's_sign": {"agree": 2, "disagree": 0}, "on_each_pair's_order": {"agree": 1, "disagree": 0}}, "PBEsol against r²SCAN": {"on_each_member's_sign": {"agree": 2, "disagree": 0}, "on_each_pair's_order": {"agree": 1, "disagree": 0}, "mean_difference": 0.005, "mean_absolute_difference_as_percent_of_the_mean_size": 2.5, "mean_absolute_difference_in_changes_between_members_as_percent_of_their_mean_size": 7.0}, "RPBE against r²SCAN": {"on_each_member's_sign": {"agree": 2, "disagree": 0}, "on_each_pair's_order": {"agree": 1, "disagree": 0}, "mean_difference": -0.17, "mean_absolute_difference_as_percent_of_the_mean_size": 7.8, "mean_absolute_difference_in_changes_between_members_as_percent_of_their_mean_size": 7.6}}}, {"quantity": "segregation energy of the lowest state, in eV (negative where it's bound)", "methods_and_checks": ["r²SCAN forms and saddles in the DFT code, from a learned potential's search, with the other methods as single points on those structures, scaled to their own lattices. They're at 0 K, with one defect in a small periodic cell. Each activation energy counts from the lowest state in its own cell, so a boundary that binds the mover can have a higher one than the crystal and still carry more. H, B, C, N and O were made to travel only as interstitials. This sort missed its lab check, of activation energies in metals. Differences between guests in one metal were off by 0.41 eV, or 148% of their measured size. Differences between metals' self-diffusion were off by 0.50 eV, or 54% of their measured size. Most guests' measurements are of the triple product, which includes segregation, and were compared with the route's top over the guest in the perfect crystal. The median of three of our higher-energy boundaries stood for a polycrystal. Each was taken in its easiest direction, though a real polycrystal needs the harder ones too."], "members": [{"member": "Cu (fcc)", "note": "For La in place of Cu, with one Cu vacancy, at the boundary: in this narrow cell it can travel through its periodic image, by a closed row of displaced atoms or by leaving a part of itself behind, which is no lone defect's route. Such forms, and the hops whose proposed paths do so, were set aside. ", "r²SCAN": -0.02, "PBEsol": -0.01, "RPBE": -0.02}, {"member": "Mo (bcc)", "r²SCAN": -2.11, "PBEsol": -1.84, "RPBE": -2.03}], "agreement": {"margin": 0.05, "all methods": {"on_each_member's_sign": {"agree": 1, "disagree": 0, "too_close_to_tell": 1}, "on_each_pair's_order": {"agree": 1, "disagree": 0}}, "PBEsol against r²SCAN": {"on_each_member's_sign": {"agree": 1, "disagree": 0, "too_close_to_tell": 1}, "on_each_pair's_order": {"agree": 1, "disagree": 0}, "mean_difference": 0.14, "mean_absolute_difference_as_percent_of_the_mean_size": 13.1, "mean_absolute_difference_in_changes_between_members_as_percent_of_their_mean_size": 12.4}, "RPBE against r²SCAN": {"on_each_member's_sign": {"agree": 1, "disagree": 0, "too_close_to_tell": 1}, "on_each_pair's_order": {"agree": 1, "disagree": 0}, "mean_difference": 0.04, "mean_absolute_difference_as_percent_of_the_mean_size": 3.8, "mean_absolute_difference_in_changes_between_members_as_percent_of_their_mean_size": 3.8}}}, {"quantity": "activation energy in the easiest direction less the perfect crystal's, in eV", "methods_and_checks": ["r²SCAN forms and saddles in the DFT code, from a learned potential's search, with the other methods as single points on those structures, scaled to their own lattices. They're at 0 K, with one defect in a small periodic cell. Each activation energy counts from the lowest state in its own cell, so a boundary that binds the mover can have a higher one than the crystal and still carry more. H, B, C, N and O were made to travel only as interstitials. This sort missed its lab check, of activation energies in metals. Differences between guests in one metal were off by 0.41 eV, or 148% of their measured size. Differences between metals' self-diffusion were off by 0.50 eV, or 54% of their measured size. Most guests' measurements are of the triple product, which includes segregation, and were compared with the route's top over the guest in the perfect crystal. The median of three of our higher-energy boundaries stood for a polycrystal. Each was taken in its easiest direction, though a real polycrystal needs the harder ones too."], "members": [{"member": "Cu (fcc)", "note": "For La in place of Cu, with one Cu vacancy, at the boundary: in this narrow cell it can travel through its periodic image, by a closed row of displaced atoms or by leaving a part of itself behind, which is no lone defect's route. Such forms, and the hops whose proposed paths do so, were set aside. ", "r²SCAN": 0.07, "PBEsol": 0.05, "RPBE": 0.05}, {"member": "Mo (bcc)", "r²SCAN": -1.01, "PBEsol": -0.85, "RPBE": -0.69}], "agreement": {"margin": 0.05, "all methods": {"on_each_member's_sign": {"agree": 1, "disagree": 0, "too_close_to_tell": 1}, "on_each_pair's_order": {"agree": 1, "disagree": 0}}, "PBEsol against r²SCAN": {"on_each_member's_sign": {"agree": 1, "disagree": 0, "too_close_to_tell": 1}, "on_each_pair's_order": {"agree": 1, "disagree": 0}, "mean_difference": 0.07, "mean_absolute_difference_as_percent_of_the_mean_size": 16.7, "mean_absolute_difference_in_changes_between_members_as_percent_of_their_mean_size": 16.7}, "RPBE against r²SCAN": {"on_each_member's_sign": {"agree": 1, "disagree": 0, "too_close_to_tell": 1}, "on_each_pair's_order": {"agree": 1, "disagree": 0}, "mean_difference": 0.15, "mean_absolute_difference_as_percent_of_the_mean_size": 31.5, "mean_absolute_difference_in_changes_between_members_as_percent_of_their_mean_size": 31.5}}}, {"quantity": "activation energy of that mover's dilute flux in the easiest direction less the perfect crystal's, in eV (with the segregation energy counted)", "methods_and_checks": ["r²SCAN forms and saddles in the DFT code, from a learned potential's search, with the other methods as single points on those structures, scaled to their own lattices. They're at 0 K, with one defect in a small periodic cell. Each activation energy counts from the lowest state in its own cell, so a boundary that binds the mover can have a higher one than the crystal and still carry more. H, B, C, N and O were made to travel only as interstitials. This sort missed its lab check, of activation energies in metals. Differences between guests in one metal were off by 0.41 eV, or 148% of their measured size. Differences between metals' self-diffusion were off by 0.50 eV, or 54% of their measured size. Most guests' measurements are of the triple product, which includes segregation, and were compared with the route's top over the guest in the perfect crystal. The median of three of our higher-energy boundaries stood for a polycrystal. Each was taken in its easiest direction, though a real polycrystal needs the harder ones too."], "members": [{"member": "Cu (fcc)", "note": "For La in place of Cu, with one Cu vacancy, at the boundary: in this narrow cell it can travel through its periodic image, by a closed row of displaced atoms or by leaving a part of itself behind, which is no lone defect's route. Such forms, and the hops whose proposed paths do so, were set aside. ", "r²SCAN": 0.05, "PBEsol": 0.04, "RPBE": 0.03}, {"member": "Mo (bcc)", "r²SCAN": -3.11, "PBEsol": -2.69, "RPBE": -2.72}], "agreement": {"margin": 0.05, "all methods": {"on_each_member's_sign": {"agree": 1, "disagree": 0, "too_close_to_tell": 1}, "on_each_pair's_order": {"agree": 1, "disagree": 0}}, "PBEsol against r²SCAN": {"on_each_member's_sign": {"agree": 1, "disagree": 0, "too_close_to_tell": 1}, "on_each_pair's_order": {"agree": 1, "disagree": 0}, "mean_difference": 0.205, "mean_absolute_difference_as_percent_of_the_mean_size": 13.6, "mean_absolute_difference_in_changes_between_members_as_percent_of_their_mean_size": 13.6}, "RPBE against r²SCAN": {"on_each_member's_sign": {"agree": 1, "disagree": 0, "too_close_to_tell": 1}, "on_each_pair's_order": {"agree": 1, "disagree": 0}, "mean_difference": 0.185, "mean_absolute_difference_as_percent_of_the_mean_size": 13.0, "mean_absolute_difference_in_changes_between_members_as_percent_of_their_mean_size": 13.0}}}]}